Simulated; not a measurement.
{"formula": "Tl4Ru2OCl10", "space_group": "I4/mmm", "property": "effective masses", "method": {"name": "r²SCAN+rVV10 without spin–orbit coupling or phonons, as the bare bands' conductivity masses, averaged over each edge's carriers at 300 K", "program": "The DFT code and BoltzTraP2 26.3.1"}, "notes": ["A carrier's mass is the harmonic mean over directions.", "The distance to the next band is the least at one k-point, among the states within 0.1 eV of the edge.", "The masses are averaged over magnetic domains.", "Spin–orbit coupling on its heavy atoms can change the masses markedly.", "The moments are held in their order, which a real crystal may have lost at 300 K. Another order, even of nearly the same energy, can halve or double a heavy mass.", "The remaining notes are on the crystal's structure and ground state.", "Without a U, the gap in r²SCAN+rVV10 of a compound with moments on an open d shell can be several times too narrow.", "The magnetic orders were compared without spin–orbit coupling, which is strong on Ru, and can change which is lowest.", "r²SCAN+rVV10 can choose the wrong magnetic order, or give one to a crystal that really has none."], "caution": "Some of these results are doubtful; see the notes after them.", "structure": {"cell": {"a": 7.131, "c": 16.919}, "sites": [["Tl", "4c", 0, 0.5, 0], ["Tl", "4d", 0, 0.5, 0.25], ["Ru", "4e", 0, 0, 0.1081], ["O", "2a", 0, 0, 0], ["Cl", "4e", 0, 0, 0.2451], ["Cl", "16m", 0.2351, 0.2351, 0.1156]], "relaxed_in": "r²SCAN+rVV10", "starting_structure": "a guess, made by putting other elements into another crystal's structure, and relaxing or resizing it with learned potentials"}, "values": {"electron_mass_mₑ": 17, "electron_masses_by_direction_mₑ": {"in the ab plane": 16, "along c": 17}, "electron_density_of_states_mass_mₑ": 12, "effective_density_of_conduction_states_at_300_K_per_cm3": 1.1e+21, "distance_to_the_next_conduction_band_of_its_spin_eV": 0.0, "hole_mass_mₑ": 0.94, "hole_masses_by_direction_mₑ": {"in the ab plane": 1.4, "along c": 0.59}, "hole_density_of_states_mass_mₑ": 0.97, "effective_density_of_valence_states_at_300_K_per_cm3": 2.4e+19, "distance_to_the_next_valence_band_of_its_spin_eV": 0.35}, "ground_state": {"method": "r²SCAN+rVV10", "program": "dft", "energy_above_hull_meV_per_atom": 0, "magnetic_order": "antiferromagnetic"}, "notes_on_the_results": {"notes": ["The gap of these bands, 0.42 eV, is well under HSE06's, 1.47, so their edges may be other states than the real ones, or have other shapes.", "The magnetic cell is twice as large as the crystal's primitive cell. That folds the bands, so the next band can be the same one, brought from another wavevector.", "The remaining notes are on the crystal's structure and ground state.", "The ground state's band edges weren't searched for again with spin–orbit coupling, so its gap with that may be too wide."], "on_the_method": {"known_error": "We have no test on magnets or on bands as narrow as its electrons', whose masses depend strongly on the functional, and whose real carriers often hop as small polarons."}}, "run_times": {"this_property": ["r²SCAN+rVV10 single point with band energies, 5 runs (34 atoms, 48 k-points, spin-polarised): from 55 s (bands at 18 k-points) to 12 min (bands at 320 k-points) on 16 vCPUs (Intel Xeon), summing to 26 min.", "BoltzTraP2, band interpolation and Boltzmann transport (34 atoms, 12 bands, 231 irreducible k-points): 3 s on 4 vCPUs (Intel Xeon).", "Together these used 7.0 vCPU-hours."]}}